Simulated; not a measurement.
{"property": "nucleation of a metal on a surface: a small cluster, flat against heaped", "metal": "Ti", "atoms": 5, "substrate": "Ag(111)", "series": ["Ti clusters on Ag(111), by the number of atoms", "Clusters of 5 atoms on Ag(111), by the metal", "Clusters of 5 Ti atoms, by the substrate"], "slab": "The slab was cut from the bulk crystal, and its lowest 32 atoms are held. Its cell has 64 atoms.", "method": "Plane-wave PAW DFT, with a dipole correction, a 3×3 k-mesh and 0.15 eV of Gaussian smearing, from which the energies are extrapolated to none. r²SCAN+rVV10 (cutoff 450 eV) chose the structures. RPBE (420 eV) and PBEsol (420 eV) relaxed those again wherever they give a value, with no wider search. Each of these has its own lattice constant. In the DFT code each final energy had a search for lower electronic states with collinear spins, which doesn't try every magnetic order. There is no spin–orbit, zero-point or thermal term, and no vibrations were calculated. The free atom is in each method's lowest state, which needn't be the real atom's.", "search": "The learned potentials PET-MAD-S v1.6.0 and PET-OMat-S v1.0.0 (with D3) relaxed 200 random, grown and altered starts, and any that split or came within 4.3 Å of its periodic image was dropped. r²SCAN+rVV10 at 450 eV on a 2×2 k-mesh shifted off Γ began to relax 11 of their low structures, and went on with 7, of which 4 had the full settings. A potential also chose some of the relaxations' steps, but every structure here ends on DFT's own forces (at most 0.06 eV/Å, or 0.08 in the other relaxed methods).", "definitions": "A cluster is heaped if an atom sits on top of others, or stands over 1.2 Å above one and clearly further from the slab, so an upright one counts. Any other is called flat, and can be tilted, puckered or even three-dimensional. Either may be a saddle. One under which a bond of the slab has parted counts apart, as reacted. Reactions, alloying and defects weren't searched for. But for their difference, the energies are of the lower of flat and heaped, and a positive binding is a gain.", "known_errors": "This method missed our own marks against measurements. In r²SCAN+rVV10, dimers' binding on metals had a median error of 47% (0.09 eV; always guessing the measured median gives 34%), too strong in 6 of 14, with the right sign in 10 of 11 changes over 0.1 eV. Lone atoms' binding, nearly all on metals, had a median error of 26% (0.53 eV; always guessing the measured median gives 15%), too strong in 21 of 26, with the right sign in 48 of 62 changes over 0.1 eV. Whether the flat cluster of six is the lower gave the observed wetting in 50 of 59 pairs, and wrongly said 'wets' in 9 and 'does not wet' in 0, while guessing that metals alone are wetted gets 50. No nitride, silica or passivated face was among these. A search of twice the effort from another seed, on 25 random pairs of this sort, ended over 0.1 eV lower for 8 of 129 structures and as much higher for 1 (by at most 1.2 eV, or 11% of that one's binding against free atoms). It found 6 forms that the first hadn't, and missed 3. With a denser mesh (and a metal one layer thicker) or a wider sheet, the binding per atom of 12 clusters of four against free atoms moved by at most 0.09 eV (2%). Heaped less flat moved by at most 0.11 eV (10% of its mean size), but for one case whose new search missed the lowest heap, by 2.0 eV.", "energies_eV": {"heaped less flat, for the whole cluster (positive if flat is lower)": {"r²SCAN+rVV10": -0.32, "RPBE": -0.51, "PBEsol": -0.2}, "binding per atom, against lone adatoms": {"r²SCAN+rVV10": 0.91, "RPBE": 1.24, "PBEsol": 1.27}, "binding of the last atom, against a lone adatom": {"r²SCAN+rVV10": 1.34, "RPBE": 1.83, "PBEsol": 1.59}, "energy per atom over the bulk metal": {"r²SCAN+rVV10": 1.42, "RPBE": 1.43, "PBEsol": 1.46}, "binding per atom, against free atoms": {"r²SCAN+rVV10": 3.45, "RPBE": 3.39, "PBEsol": 4.36}, "binding against two clusters, of 3 and 2 atoms": {"r²SCAN+rVV10": 1.63, "RPBE": 1.9, "PBEsol": 1.65}}, "agreement_on_the_sign": {"heaped less flat, for the whole cluster (positive if flat is lower)": "all 3 methods agree", "binding per atom, against lone adatoms": "all 3 methods agree"}, "structures_in_r²SCAN+rVV10": {"surface_cell_ang": [[11.53, 0.0], [5.77, 9.99]], "flat": {"shape": "planar", "raised_atoms": 0, "distances_between_neighbours_ang": [2.44, 2.5, 2.51, 2.76, 2.77, 2.79, 2.85], "each_atom's_nearest_in_the_slab_ang": ["Ag 2.80, Ag 2.87, Ag 2.94", "Ag 2.77, Ag 2.89, Ag 2.93", "Ag 2.73, Ag 2.82, Ag 2.97", "Ag 2.71, Ag 2.71, Ag 2.99", "Ag 2.75, Ag 2.75, Ag 2.84"], "heights_over_the_clean_slab's_highest_atom_but_H_ang": [2.28, 2.32, 2.22, 2.14, 2.18], "largest_move_of_a_slab_atom_but_H_ang": 0.15, "bader_charge_e": 2.59, "atoms'_Hirshfeld_moments_muB": [-0.7, -1.2, 1.6, -1.8, 1.9], "moment_of_the_cell_muB": -0.3, "work_function_eV": 3.45, "binding_within_the_cluster_lifted_off_and_frozen_eV": 7.91, "binding_of_that_frozen_cluster_to_the_slab_eV": 9.04, "distance_to_its_periodic_image_ang": 6.1, "atoms_from_its_middle_ang": ["Ti 0.19 0.88 0.05", "Ti 1.16 -1.35 0.09", "Ti -1.68 -1.15 -0.01", "Ti 2.91 0.43 -0.09", "Ti -2.58 1.18 -0.04"], "nearest_slab_atoms_ang": ["Ag 1.45 0.18 -2.35", "Ag 4.46 0.20 -2.30", "Ag -1.39 0.24 -2.34", "Ag -2.89 2.79 -2.26", "Ag -0.06 -2.36 -2.18", "Ag -2.91 -2.34 -2.24", "Ag -4.25 0.17 -2.11", "Ag -0.03 2.75 -2.12", "Ag 2.92 -2.24 -2.09", "Ag 2.87 2.65 -2.09"]}, "heaped": {"shape": "three-dimensional", "raised_atoms": 1, "distances_between_neighbours_ang": [2.47, 2.47, 2.62, 2.62, 2.63, 2.63, 2.8, 2.82, 3.02], "each_atom's_nearest_in_the_slab_ang": ["Ag 2.77, Ag 2.81, Ag 2.83", "Ag 2.78, Ag 2.90, Ag 2.91", "Ag 4.27", "Ag 2.80, Ag 2.81, Ag 3.05", "Ag 2.77, Ag 2.80, Ag 2.84"], "heights_over_the_clean_slab's_highest_atom_but_H_ang": [2.19, 2.34, 4.14, 2.32, 2.19], "largest_move_of_a_slab_atom_but_H_ang": 0.09, "bader_charge_e": 2.17, "atoms'_Hirshfeld_moments_muB": [1.0, 1.7, 1.0, 1.7, 1.0], "moment_of_the_cell_muB": 6.7, "work_function_eV": 3.22, "binding_within_the_cluster_lifted_off_and_frozen_eV": 9.72, "binding_of_that_frozen_cluster_to_the_slab_eV": 7.54, "distance_to_its_periodic_image_ang": 8.1, "atoms_from_its_middle_ang": ["Ti 1.51 0.00 -0.45", "Ti 0.01 -2.14 -0.30", "Ti 0.00 0.02 1.51", "Ti -0.01 2.14 -0.32", "Ti -1.51 -0.02 -0.45"], "nearest_slab_atoms_ang": ["Ag 2.93 -0.83 -2.67", "Ag -2.94 -0.83 -2.68", "Ag 0.00 -0.74 -2.70", "Ag -1.50 1.76 -2.66", "Ag 1.49 1.76 -2.66", "Ag 1.45 -3.26 -2.56", "Ag -1.45 -3.26 -2.55", "Ag 0.00 4.20 -2.57"]}}, "lone_adatom": {"binding_against_the_free_atom_eV": {"r²SCAN+rVV10": 2.55, "RPBE": 2.15, "PBEsol": 3.09}, "in_r²SCAN+rVV10": {"each_atom's_nearest_in_the_slab_ang": ["Ag 2.72, Ag 2.72, Ag 2.73"], "heights_over_the_clean_slab's_highest_atom_but_H_ang": [2.07], "largest_move_of_a_slab_atom_but_H_ang": 0.08, "bader_charge_e": 0.83, "atoms'_Hirshfeld_moments_muB": [2.4], "moment_of_the_cell_muB": 2.9, "work_function_eV": 3.72}}, "free_atom's_unpaired_electrons": {"r²SCAN+rVV10": 4.0, "RPBE": 3.7, "PBEsol": 4.0}, "bulk_metal_cohesive_energy_eV": {"r²SCAN+rVV10": 4.87, "RPBE": 4.81, "PBEsol": 5.82}, "clean_slab_in_r²SCAN+rVV10": {"work_function_eV": 4.53}, "other_runs": "Those of the lone adatom, the clean slab and the other references are in this pair's record of two atoms, and each smaller cluster's in its own.", "run_times": ["search for a cluster's structures on the learned potential PET-MAD-S v1.6.0 (69 atoms): 447 s on 8 vCPUs (AMD EPYC).", "search for a cluster's structures on the learned potential PET-OMat-S v1.0.0 (69 atoms): 154 s on 8 vCPUs (Intel Xeon).", "r²SCAN+rVV10 points of a first look at a cluster (first steps chosen on PET-MAD-S v1.6.0, corrected to them), in the DFT code, 7 runs (69 atoms): 547 to 1,020 s each on 8 vCPUs (AMD EPYC, Intel Xeon).", "r²SCAN+rVV10 points of a first look at a cluster (first steps chosen on PET-OMat-S v1.0.0, corrected to them), in the DFT code, 4 runs (69 atoms): 497 to 666 s each on 8 vCPUs (AMD EPYC, Intel Xeon).", "r²SCAN+rVV10 points that relax a cluster (first steps chosen on PET-MAD-S v1.6.0, corrected to them), in the DFT code, 3 runs (69 atoms): 875 to 2,560 s each on 8 vCPUs (AMD EPYC, Intel Xeon).", "r²SCAN+rVV10 points that relax a cluster, with the search for lower states (first steps chosen on PET-MAD-S v1.6.0, corrected to them), in the DFT code, 2 runs (69 atoms): 2,525 to 4,866 s each on 16 vCPUs (AMD EPYC).", "r²SCAN+rVV10 points that relax a cluster, with the search for lower states (first steps chosen on PET-OMat-S v1.0.0, corrected to them), in the DFT code, 2 runs (69 atoms): 2,775 to 7,627 s each on 16 vCPUs (AMD EPYC, Intel Xeon).", "RPBE points that relax a cluster, with the search for lower states (first steps chosen on PET-MAD-S v1.6.0, corrected to them), in the DFT code (69 atoms): 1,712 s on 16 vCPUs (Intel Xeon).", "PBEsol points that relax a cluster, with the search for lower states (first steps chosen on PET-MAD-S v1.6.0, corrected to them), in the DFT code (69 atoms): 953 s on 16 vCPUs (Intel Xeon).", "r²SCAN+rVV10 single points of a cluster lifted off its slab, with the search for lower states, in the DFT code, 2 runs (5 atoms): 488 to 552 s each on 8 vCPUs (AMD EPYC, AMD EPYC 9755).", "RPBE points that relax a cluster, with the search for lower states (first steps chosen on PET-OMat-S v1.0.0, corrected to them), in the DFT code (69 atoms): 1,190 s on 16 vCPUs (AMD EPYC).", "PBEsol points that relax a cluster, with the search for lower states (first steps chosen on PET-OMat-S v1.0.0, corrected to them), in the DFT code (69 atoms): 1,551 s on 16 vCPUs (Intel Xeon)."]}